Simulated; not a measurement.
{"film": "amorphous In–Ga oxide (In:Ga = 1:1)", "defect": "a doubly ionised oxygen vacancy", "series": "Oxygen vacancies in whole cells of amorphous In–Ga–Zn oxides, from film to film", "method": "Plane-wave PAW DFT in our DFT code, at the one k-point (¼, ¼, ¼) and at the film's own fixed lattice. r²SCAN found the structures, with the middle of a smooth cutoff at 330 eV in the searches and then at 540 eV. HSE06, DD-PBE0 and HISS are single points at those structures, at 510 eV. DD-PBE0 has 1/ε∞ = 0.275 of exact exchange, by the film's calculated ε∞, and HISS is a double range-separated hybrid. An even number of electrons was relaxed without spin, and then tested for a lower magnetic state in r²SCAN, but not in the hybrids. \"HSE06, relaxed\" has each structure converged again in HSE06. The search alone was at the k-point (½, ½, ½). A site is named by the metals about its O in the perfect film. A vacancy's site is the O's place that is left over when all O are matched to those by the least movement. The vacancy was relaxed at every O, and again with each near O halfway into it. Further starts came from a learned potential, which relaxed nine hard shakes at every O, and annealed the 16 lowest sites for 16 ps at up to 900 K. The neutral vacancy was relaxed at every O and about the lowest ionised forms, with metals drawn together, but had no anneal of its own, which may raise the level. A neutral form counts only if it keeps its electrons, though one that gives them to the conduction band may lie lower. A minimum or a hop wasn't kept if its atoms that move over 0.5 Å (16 or more, for a neutral form) form a chain across the cell, and so join their own images. A glass can relax for good when it's disturbed. So at low or limiting minima the defect was undone and the film relaxed, and any gain of over 0.05 eV was added back there, and at each minimum that is nearer to that film than to the first. That test can miss a gain, so a low site may still owe some of its depth to one. It can also find a gain that a form hadn't taken, which puts that form too high. A vacancy's O was put back in its own place and in other holes, 24 of them for the lowest sites. Hops between those minima were then tried in rounds, the likeliest to carry the flow first, by nudged elastic bands, and each saddle was converged and relaxed down both sides. It gets the lesser of their gains, and lies no lower than either. A converged elastic band also joins its own ends, at its top, and a low one that failed to was run longer, with twice the images. A band can step over a narrow saddle or a gain, or pass through a minimum or a hop that spans the cell, and so may join its ends too low. A minimum's chain across the cell was counted from the first film. But once the search had ended, up to two refused minima of charge +2 were tested further, if they lay over 0.05 eV under the lowest and had no chain as counted from a film that had relaxed for good. Each was kept if it stayed that low after more tests for a gain, and also after allowing for its change against plain vacancies in a cell four times as large. A gain that those tests found was also added back at any kept minimum that is nearer to its film than to every earlier one. The long-range barrier is the top of the lowest way that was found from a site to its own periodic image, over the cell's lowest site, without the zero-point energy. The diffusivity D is that of one defect in equilibrium on the whole periodic network, as the mean of three axes. The search aims at the lowest way in any direction, so D is often that of one channel, which repeats from cell to cell. Rates are from harmonic transition-state theory with quantum modes and no thermal expansion, times Skodje and Truhlar's tunnelling factor for a parabolic barrier. A prefactor is one saddle's rate divided by exp(−barrier/kT), so it includes the zero-point energy, which the barrier leaves out. Every method's rate has r²SCAN's prefactor, in which any other mode within 15 cm⁻¹ of zero counts as 15. The modes are the whole cell's, at the search's settings. A site's share of the time includes its vibrations' free energy, and a rate from the lowest site counts only for that site's share. Only the sites and saddles that matter most were converged at 540 eV, and have their own hybrids and modes. The rest keep the search's energies, moved as those moved on average, though a hybrid can reorder them by a few tenths of an eV. A linear fit of ours, of the hybrids' energies to interatomic distances, then picked any further minima of charge +2 that a hybrid might put under the lowest, and up to three of those were converged too. One was passed over if it lay in another relaxed film, or if its own or a neighbour's undoing showed a gain in r²SCAN, or by that fit one of over half its depth in a hybrid. No value is the fit's. It also picked saddles to converge, where their assumed heights made a hybrid's way across seem too low or too high. A step's free energy is never taken as lower than that of either end. Where unconverged minima more than halved D in that way, the weightiest were converged too. A missed hop would make D too low, and a missed deeper site too high. A real film also has rarer and deeper sites than one cell, and other defects that trap, so fewer defects should move more slowly there. A formation energy has the Fermi level at the same method's conduction edge, with the atoms at rest, counts O from ½O₂ and H from ½H₂, and has Kumagai and Oba's correction for a charge's images, as the mean over the cell's converged structures at that charge. The level is the Fermi level at which the lowest forms that were found at the two charges tie, wherever they lie in the cell. It's counted from that edge, so one in the gap is negative. D is the vacancy's, as the net flow of O that it carries, and not a tracer's. D at the edge is for the Fermi level at the conduction edge, if the ionised vacancy freely becomes the cell's lowest neutral one, which is assumed not to move. That one's hops would raise it, and a lower neutral form would lower it. It leaves out the charge +1, and the change in vibrations between those two. In, Ga and Zn count as bonded to O within 2.65, 2.35 and 2.5 Å, and to H within 2.45, 2.2 and 2.25. A bond to O is broken or made if it passes that by 0.15 Å on both sides.", "film's_making": "The film is modelled by 8 cubic, periodic and stoichiometric cells of 180 atoms, with no surface and no hydrogen of their own. A learned potential cooled each from a melt, at 10 K/ps from 1,900 to 700 K, at no pressure. r²SCAN relaxed the cells to zero pressure, though a cube keeps a shear stress of about 1 GPa, and aged them: it put a vacancy (neutral, and +2) or a proton at each O, or a hydride beside each metal atom, relaxed, undid that and relaxed again, and kept any form that was over 0.04 eV lower with no O–O or metal–metal bond. A wider search can still find lower ones. A sputtered or ALD film isn't made so, and its structure may differ.", "known_errors": "An ionised vacancy's change fills much of so small a cell, so one cell's figures are rough. In six cells of different compositions, r²SCAN's search went on with more starts at every O, about 65% more hops and a longer anneal at 1,000 K. That found a lower way across in three, by 0.10 to 0.32 eV, and moved the barrier by 0.13 eV (root mean square; 9%) and D at 300 °C by 0.9 of a decade. In 12 cells the lowest site and the two weightiest saddles were converged again in a cell eight times as large, in r²SCAN at the lower cutoff and with no new search. The heights of 19 saddles moved by 0.27 eV (root mean square; 19% of the mean barrier), and by up to 0.8, while 5 didn't converge. None of those cells was of lowered density. A minimum that is nearer to several relaxed films than to the first takes the greatest of their gains, which may be too much. At the search's own sites every method takes r²SCAN's gain, which the lowest has in about a third of the cells. Some of a site's depth in a hybrid may be a gain of the film's that r²SCAN lacks. The remaining tests were of single hops in such films. At the full cutoff and with opposite finite differences, 12 hops' r²SCAN prefactors moved by 0.08 of a decade (root mean square; 20%), but the harmonic approximation itself wasn't tested. At the same structures, 31 r²SCAN barriers differed in VASP by 0.05 eV (root mean square; 6%). Against the RPA at the same structures, 36 barriers of defects with H were on average 12% lower in r²SCAN, and 7 to 8% in HSE06 and DD-PBE0, while HISS's scattered by 12%. For 24 of bare vacancies, the root mean square difference was 5% in HSE06 and DD-PBE0, 10% in r²SCAN and 14% in HISS.", "lab_check": "We found no measured barrier or rate that is known to be this defect's, so these values are unchecked. Models of films' anneals and transistors' drift that were built on like calculations have missed their tests against measurements.", "cell": {"name": "cell 3", "atoms": "In36 Ga36 O108", "side_Å": 13.2, "film's_density_g/cm³": 6.02, "defects_per_cm³": "4e+20"}, "search": "797 relaxations and 624 tried hops gave 497 minima and 304 saddles that were kept. Of those, 4 sites and 23 tops were converged at 540 eV and kept, which in r²SCAN at 300 °C have 99% of the defect's time and 75% of the resistance. The main ones are given.", "lowest_sites": [{"site": "O 72 (In2Ga)", "film's_change": {"furthest_move": "In by 1.83 Å", "move_over_0.5_Å": "6 In, 4 O and 1 Ga", "bonds_broken": "9 In–O", "bonds_made": "11 In–O and 1 Ga–O"}, "over_the_lowest_eV": {"r²SCAN": 0.0, "HSE06": 0.0, "DD-PBE0": 0.0, "HISS": 0.0, "HSE06, relaxed": 0.0}, "share_of_the_defect's_time_in_r²SCAN": {"100 °C": "38%", "400 °C": "11%"}, "notes": ["Here or in a minimum beside it the film itself has relaxed for good, for which 0.17 eV, from the search, was added to every method's energy."]}, {"site": "O 72 (In2Ga)", "film's_change": {"furthest_move": "In by 1.06 Å", "move_over_0.5_Å": "4 In and 1 O", "bonds_broken": "5 In–O and 1 Ga–O", "bonds_made": "6 In–O and 1 Ga–O"}, "over_the_lowest_eV": {"r²SCAN": 0.08, "HSE06": 0.05, "DD-PBE0": 0.05, "HISS": 0.05, "HSE06, relaxed": 0.04}, "share_of_the_defect's_time_in_r²SCAN": {"100 °C": "31%", "400 °C": "27%"}}, {"site": "O 72 (In2Ga)", "film's_change": {"furthest_move": "In by 1.09 Å", "move_over_0.5_Å": "4 In and 1 O", "bonds_broken": "4 In–O", "bonds_made": "6 In–O and 1 Ga–O"}, "over_the_lowest_eV": {"r²SCAN": 0.14, "HSE06": 0.13, "DD-PBE0": 0.14, "HISS": 0.17, "HSE06, relaxed": 0.13}, "share_of_the_defect's_time_in_r²SCAN": {"100 °C": "32%", "400 °C": "59%"}}], "lowest_way_across_in_r²SCAN": {"steps": 18, "sites": "O 134 (In3Ga), O 142 (InGa2), O 74 (InGa2), O 128 (In3Ga), O 122 (InGa2), O 104 (In2Ga), O 73 (In2Ga2), O 72 (In2Ga), O 134 (In3Ga)"}, "limiting_steps": [{"step": "O moves into the vacancy", "top": "a saddle", "sites": ["In4", "In2Ga2"], "O_moves_Å": 1.84, "film's_change": {"furthest_move": "O by 1.84 Å", "move_over_0.5_Å": "5 O", "bonds_broken": "1 In–O and 5 Ga–O", "bonds_made": "4 In–O"}, "moving_O's_metals": "In at 1.99 Å (6 O), In at 2.01 Å (5 O)", "atoms_within_3.5_Å_of_the_moving_O_xyz": "O 0.00 0.00 0.00; In -0.36 -0.73 -1.82; In 0.51 1.24 1.50; Ga -2.40 -0.34 0.61; O 1.18 -0.72 2.31; O 0.39 -2.68 -0.52; In 1.97 -1.87 0.71; O -2.18 -1.67 -0.69; O -1.73 -0.13 2.29; O -2.78 1.24 -0.24; O -0.56 1.19 -2.79; O 1.54 2.77 0.29; Ga -1.87 1.97 -1.73; Ga -1.26 -3.10 0.17", "imaginary_wavenumber_cm⁻¹": 172, "over_the_lowest_site_eV": {"r²SCAN": 1.88, "HSE06": 1.94, "DD-PBE0": 1.96, "HISS": 2.02, "HSE06, relaxed": 1.91}, "prefactor_from_r²SCAN's_lowest_site_THz": {"100 °C": 2100.0, "200 °C": 2100.0, "300 °C": 2200.0, "400 °C": 2200.0}, "share_of_the_network's_resistance_in_r²SCAN": {"100 °C": "65%", "400 °C": "34%"}}, {"step": "O moves into the vacancy", "top": "a saddle", "sites": ["In2Ga", "In4"], "O_moves_Å": 2.36, "film's_change": {"furthest_move": "O by 2.36 Å", "move_over_0.5_Å": "4 O and 1 In", "bonds_broken": "4 In–O", "bonds_made": "4 In–O and 1 Ga–O"}, "moving_O's_metals": "In at 2.08 Å (5 O), In at 2.09 Å (6 O)", "atoms_within_3.5_Å_of_the_moving_O_xyz": "O 0.00 0.00 0.00; In -0.14 -0.12 -2.07; In 1.35 -1.46 0.64; O 1.91 -1.36 -1.47; O -0.69 1.88 -2.01; O 0.83 -0.45 2.69; O -0.31 -2.66 1.03; O -2.24 -0.71 -1.66; Ga 0.76 2.56 -1.08; In -1.15 -1.27 2.45; In 1.54 1.50 2.10; O 1.16 2.78 0.62; In -1.81 -2.56 -0.49; O 3.09 -0.18 1.03; O -2.89 -1.50 1.11; O 2.15 1.66 -2.12", "imaginary_wavenumber_cm⁻¹": 78, "over_the_lowest_site_eV": {"r²SCAN": 1.71, "HSE06": 1.83, "DD-PBE0": 1.88, "HISS": 2.11, "HSE06, relaxed": 1.82}, "prefactor_from_r²SCAN's_lowest_site_THz": {"100 °C": 480.0, "200 °C": 400.0, "300 °C": 370.0, "400 °C": 350.0}, "share_of_the_network's_resistance_in_r²SCAN": {"100 °C": "3%", "400 °C": "33%"}}, {"step": "O moves into the vacancy", "top": "a saddle", "sites": ["In2Ga", "In3Ga"], "O_moves_Å": 1.95, "film's_change": {"furthest_move": "O by 2.38 Å", "move_over_0.5_Å": "8 O, 2 In and 1 Ga", "bonds_broken": "5 Ga–O", "bonds_made": "5 In–O and 1 Ga–O"}, "moving_O's_metals": "In at 2.05 Å (6 O), In at 2.07 Å (6 O), In at 2.10 Å (6 O)", "atoms_within_3.5_Å_of_the_moving_O_xyz": "O 0.00 0.00 0.00; In -0.53 -1.77 0.88; In 1.54 0.78 -1.15; In -0.79 1.40 1.35; O 0.61 2.54 -0.24; O -2.06 1.83 -0.26; Ga -2.57 0.14 -1.06; O -2.41 -1.56 -0.26; O 0.18 -2.86 -0.89; O -1.49 -0.69 2.55; O 1.05 -1.66 2.32; O 1.42 -0.57 -2.71; O 3.10 -0.45 -0.04; Ga 0.87 -2.31 -2.47", "imaginary_wavenumber_cm⁻¹": 57, "over_the_lowest_site_eV": {"r²SCAN": 1.76, "HSE06": 1.68, "DD-PBE0": 1.67, "HISS": 1.59, "HSE06, relaxed": 1.68}, "prefactor_from_r²SCAN's_lowest_site_THz": {"100 °C": 13.0, "200 °C": 15.0, "300 °C": 16.0, "400 °C": 17.0}, "share_of_the_network's_resistance_in_r²SCAN": {"100 °C": "16%", "400 °C": "5%"}, "sets_the_barrier_in": ["r²SCAN"]}, {"step": "O moves into the vacancy", "top": "a saddle", "sites": ["In2Ga", "In3Ga"], "O_moves_Å": 1.89, "film's_change": {"furthest_move": "O by 1.89 Å", "move_over_0.5_Å": "3 O and 1 Ga", "bonds_broken": "2 In–O and 1 Ga–O", "bonds_made": "2 In–O and 2 Ga–O"}, "moving_O's_metals": "In at 1.98 Å (6 O), In at 1.99 Å (5 O)", "atoms_within_3.5_Å_of_the_moving_O_xyz": "O 0.00 0.00 0.00; In 1.97 0.06 -0.10; In -1.96 -0.25 -0.17; Ga -0.07 1.99 1.59; O -1.79 1.28 1.42; O 1.50 -2.25 0.70; O 1.65 0.62 -2.17; O 1.80 1.69 1.31; O -1.22 -1.71 1.97; Ga 0.61 -1.92 2.35; O -1.79 -2.47 -0.74; In 0.29 -3.02 -0.83; O -0.53 2.72 -1.85", "imaginary_wavenumber_cm⁻¹": 184, "over_the_lowest_site_eV": {"r²SCAN": 1.81, "HSE06": 1.75, "DD-PBE0": 1.77, "HISS": 1.87, "HSE06, relaxed": 1.74}, "prefactor_from_r²SCAN's_lowest_site_THz": {"100 °C": 190.0, "200 °C": 180.0, "300 °C": 180.0, "400 °C": 180.0}, "share_of_the_network's_resistance_in_r²SCAN": {"100 °C": "0%", "400 °C": "0%"}, "sets_the_barrier_in": ["HSE06", "DD-PBE0", "HSE06, relaxed"]}], "long-range_barrier_eV": {"r²SCAN": 1.76, "HSE06": 1.75, "DD-PBE0": 1.77, "HISS": 1.83, "HSE06, relaxed": 1.74}, "its_range_across_methods": {"eV": 0.09, "percent_of_their_mean": 5}, "that_barrier_plus_the_lowest_site's_formation_energy_eV": {"r²SCAN": 3.36, "HSE06": 3.48, "DD-PBE0": 4.33, "HISS": 4.55, "HSE06, relaxed": 3.57}, "plainly_relaxed_vacancies_over_the_lowest_site_in_r²SCAN_eV": {"least": 0.08, "median": 1.78}, "level_(+2/0)_between_the_lowest_forms,_from_the_conduction_edge_eV": {"r²SCAN": 0.56, "HSE06": 0.38, "DD-PBE0": -0.01, "HISS": 0.07, "HSE06, relaxed": 0.31}, "diffusivity": {"100 °C": {"log10_of_D_in_cm²/s": {"r²SCAN": -24.5, "HSE06": -24.5, "DD-PBE0": -24.2, "HISS": -24.4, "HSE06, relaxed": -24.5}, "range_in_decades": 0.3, "log10_of_D_at_the_edge": {"r²SCAN": -24.5, "HSE06": -24.5, "DD-PBE0": -24.4, "HISS": -24.4, "HSE06, relaxed": -24.5}}, "200 °C": {"log10_of_D_in_cm²/s": {"r²SCAN": -19.4, "HSE06": -19.7, "DD-PBE0": -19.5, "HISS": -19.4, "HSE06, relaxed": -19.7}, "range_in_decades": 0.3, "log10_of_D_at_the_edge": {"r²SCAN": -19.4, "HSE06": -19.7, "DD-PBE0": -19.7, "HISS": -19.4, "HSE06, relaxed": -19.7}}, "300 °C": {"log10_of_D_in_cm²/s": {"r²SCAN": -16.1, "DD-PBE0": -16.5, "HISS": -16.2, "HSE06, relaxed": -16.5}, "range_in_decades": 0.5, "log10_of_D_at_the_edge": {"r²SCAN": -16.1, "HSE06, relaxed": -16.5}}, "400 °C": {"log10_of_D_in_cm²/s": {"r²SCAN": -13.8, "HSE06": -14.4, "DD-PBE0": -14.4, "HISS": -14.1, "HSE06, relaxed": -14.3}, "range_in_decades": 0.5, "log10_of_D_at_the_edge": "the same"}}, "Arrhenius_fit_of_D": {"activation_energy_eV": {"r²SCAN": 1.77, "HSE06": 1.68, "DD-PBE0": 1.64, "HISS": 1.71, "HSE06, relaxed": 1.69}, "log10_of_D0_in_cm²/s": {"r²SCAN": -0.5, "HSE06": -1.8, "DD-PBE0": -2.1, "HISS": -1.2, "HSE06, relaxed": -1.7}}, "notes": ["The defect was undone at 48 minima of charge +2, and gains of up to 0.35 eV were added back at 14 of all 497. Without that, r²SCAN's barrier in the search would be 1.92 eV and not 1.75.", "At 1 of these sites and saddles the modes failed, or didn't suit a minimum or a saddle, so the others' stand in.", "In HISS the barrier rests on a top that has only the search's energy, moved as the others' were.", "At 2 of the converged sites and tops the run in relaxed HSE06 failed or moved away, so the HSE06 single point stands in, plus the others' mean change on relaxing."], "run_times": ["rough r²SCAN relaxations of a search, in our DFT code, 193 runs (180 atoms): 60 to 1,059 s each on 4 vCPUs (AMD EPYC, Intel Xeon).", "rough r²SCAN searches for saddles, from guesses or nudged elastic bands, with their descents, in our DFT code, 238 runs (179 atoms): 347 to 7,286 s each on 4 vCPUs (AMD EPYC, Intel Xeon).", "rough r²SCAN nudged elastic bands with twice the images, and their saddles and descents, in our DFT code, 3 runs (179 atoms): 751 to 2,222 s each on 8 vCPUs (AMD EPYC).", "r²SCAN relaxation and single point, in our DFT code, 4 runs (179 atoms): 181 to 782 s each on 8 vCPUs (AMD EPYC, Intel Xeon).", "single points in HSE06, DD-PBE0, HISS, with the search for lower states, in our DFT code, 12 runs (179 atoms): 694 to 5,448 s each on 16 vCPUs (AMD EPYC, Intel Xeon).", "HSE06 relaxation and single point, in our DFT code, 4 runs (179 atoms): 568 to 1,608 s each on 16 vCPUs (AMD EPYC, Intel Xeon).", "the whole cell's rough r²SCAN force constants, by finite differences, in our DFT code, 11 runs (179 atoms): 7,408 to 18,480 s each on 4 vCPUs (AMD EPYC, Intel Xeon).", "r²SCAN saddle search and single point, in our DFT code, 23 runs (179 atoms): 228 to 1,368 s each on 8 vCPUs (AMD EPYC, Intel Xeon).", "HSE06 saddle search and single point, in our DFT code, 8 runs (179 atoms): 830 to 5,330 s each on 16 vCPUs (AMD EPYC, Intel Xeon).", "the whole cell's rough r²SCAN force constants, by finite differences, in our DFT code, 16 runs (179 atoms): 133 to 192 s each on one H100.", "single points in HSE06, DD-PBE0, HISS, with the search for lower states, in our DFT code, 15 runs (179 atoms): 39 to 63 s each on one H100.", "HSE06 saddle search and single point, in our DFT code, 13 runs (179 atoms): 29 to 41 s each on one H100.", "the molecule O₂ in each method, in our DFT code (2 atoms): 256 s on 8 vCPUs (AMD EPYC)."]}